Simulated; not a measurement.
{"capacitor": "A film of polar (Pca2₁) HfO₂ (001), 8 cation planes thick, at the polar bulk's lattice, between Pt(110) electrodes, polarised upwards, with one O moved from the film's outermost layer into the electrode at the bottom face", "model": "It's a periodic stack at 0 K, which starts as one domain with abrupt, coherent interfaces, though the search may move their outermost anions. One slab of the electrode joins the film's top to the next image's bottom, which shorts the capacitor. The cell's area is 78.5 Å², each plane has 6 of the film's cations, and the electrodes are strained onto it. Unless a change is named, the film starts stoichiometric, with each face ending in half of a plane of O, one for each outermost cation. Polarisation is counted from the cubic fluorite's, with every O kept between its two planes of cations.", "method": "Plane-wave PAW DFT in VASP 6.6.1 at 520 eV, with 2 irreducible k-points, Gaussian smearing of 0.15 eV and no spin. For each face the learned potential PET-MAD proposed structures, from a basin-hopping search of the registry and the outermost atoms' places, at one orientation of the electrode. Where it found several low ones, they were ranked by three DFT steps each, in a film of 6 cation planes whose middle was held as in the bulk. The whole stack's atoms and its third cell vector were then relaxed in r²SCAN+rVV10, with PET-MAD proposing the steps. Every other method is a single point on that structure. In that relaxed stack PET-MAD tried 18 anions to take and 24 places for the atom. After three DFT steps its best starts had 0.04 eV, 0.02 eV and 0.00 eV over the one that was relaxed in r²SCAN+rVV10, as a neutral cell. The defect repeats every 79 Å² (1.3×10¹⁴ cm⁻²), with its nearest image 5.2 Å away. A defect can trade electrons with the electrodes, and a charged one is then a sheet of charge, which can cost more than a dilute one would. No atom enters or leaves the cell. Where atoms took each other's sites, the defect is given where it ended. The emptied site is carried with the cation planes beside it. The bands' shifts are those of the electrostatic potential at the cations. A barrier is the distance from the Fermi level to the film's band edge, extrapolated to its outermost cations along the straight line of the electrostatic potential at its middle's atoms, whose slope is the field. In a polar (001) fluorite that line is fitted with a tail from each face, which falls to 31% a plane, so its field is the one that the middle would have without the faces' distortions. r²SCAN+rVV10's edges are those of a crystal that repeats the film's middle, on a Γ-centred mesh and without spin–orbit coupling. A layer's offset is null where it lacks a fifth or more of the bulk's anions. The outermost layer has the O on both sides of the outermost cations.", "known_errors": "Against measurements of which electrode takes more oxygen from Hf₀.₅Zr₀.₅O₂, three of four pairs are in the right order, which just misses our mark. TiN rightly comes before RuO₂, Mo and Pt, but W wrongly comes after Pt, by 0.3 eV (9%). Faces of nearly the same energy can have very different barriers, and the search can miss a lower one. Between HfO₂, Hf₀.₅Zr₀.₅O₂ and ZrO₂ on one electrode, beyond the usual shift between those films, 30% of the barriers differed by over 0.25 eV (14% of their mean), and the worst by 2.5 eV, which can reverse the change on switching. So such a difference may come from the face that was found, and not from the film or electrode.", "numerical_checks": "The relaxation took 9 DFT points, and left a largest force of 0.019 eV/Å. A single point with spin ended with no moment over 0.05 µB.", "doubts": ["The electrode is strained by up to 6.2%.", "Some of these results are doubtful; see the notes after them."], "the_film's_bulk": {"lattice": "stress-free", "atoms_in_its_cell": 12, "that_cell's_r²SCAN+rVV10_edges_A": [5.221, 5.012, 5.035], "angles_deg": [90.0, 90.0, 90.0], "gaps_eV": {"r²SCAN+rVV10": 4.95, "PBEsol": 4.36, "LDA": 4.28, "RPBE": 4.54, "TASK": 5.82, "HSE06": 6.12}, "the_polar_phase's_r²SCAN+rVV10_polarisation_across_the_film_uC_per_cm2": 54.8, "its_PBEsol_optical_permittivity": 5.0}, "the_electrodes": {"crystal": "fcc Pt", "face": "Pt(110)", "r²SCAN+rVV10_bulk_a_b_c_A": [3.935, 3.935, 3.935], "principal_strains_to_fit_the_film_percent": [-4.5, -6.2], "atomic_planes": 7, "atoms_in_its_first_plane": {"Pt": 8}}, "energy_to_make_it_eV": {"r²SCAN+rVV10": 2.7, "PBEsol": 3.12, "LDA": 3.14, "RPBE": 2.73, "the_methods_agree_in_sign": "yes", "PBEsol_on_a_finer_k-mesh": 3.08}, "without_the_defect": {"outcome": "It stays polar, with 112% of the bulk's polarisation across its middle.", "r²SCAN+rVV10_barriers_at_the_bottom_and_top_eV": {"for_electrons": [2.83, 3.66], "for_holes": [2.18, 1.35]}, "r²SCAN+rVV10_upward_field_MV_per_cm": 4.8}, "r²SCAN+rVV10_surroundings": {"the_emptied_site": {"height_above_the_bottom_cation_plane_A": -1.33, "its_nearest_atoms_before_A": "Pt 2.12; Pt 2.15; Hf 2.15; Hf 2.19; O 2.56; O 2.61; O 2.61; O 2.90", "and_after_A": "Pt 1.87; Pt 1.92; Hf 2.25; Hf 2.27; O 2.40; O 2.57; O 2.66; O 2.91"}, "the_moved_or_added_atom": {"height_above_the_bottom_cation_plane_A": -3.93, "its_nearest_atoms_A": "Pt 2.00; Pt 2.02; Pt 2.09; Pt 2.32", "Bader_charge_e": -0.8, "depth_past_the_electrode's_first_plane_of_metal_A": 1.3}, "electrons_that_the_electrode's_own_atoms_gain_at_the_bottom_and_top_by_Bader": [0.09, -0.08], "cation_planes_from_the_bottom": {"height_A": [0.0, 2.5, 5.02, 7.53, 10.05, 12.55, 15.04, 17.43], "cations'_offset_above_their_layer's_anions_A": [null, 0.3, 0.31, 0.31, 0.31, 0.32, 0.34, null], "that_offset_in_the_bulk_A": [0.29, 0.29, 0.29, 0.29, 0.29, 0.29, 0.29, 0.29], "states_at_the_Fermi_level_per_eV_and_cation": [0.042, 0.0038, 0.00025, 1.9e-05, 2.1e-05, 0.00027, 0.0032, 0.043], "cations'_mean_Bader_charge_e": [2.56, 2.65, 2.65, 2.65, 2.66, 2.66, 2.65, 2.5], "that_offset_without_the_defect_A": [null, 0.31, 0.32, 0.32, 0.32, 0.33, 0.35, null], "the_defect's_shift_of_the_bands_against_the_Fermi_level_eV": [0.06, 0.0, -0.04, -0.06, -0.1, -0.13, -0.14, -0.13]}}, "r²SCAN+rVV10_structure": {"formula": "O96Hf48Pt56", "cell_A": [[5.221, 0.0, 0.0], [0.0, 15.035, 0.0], [0.924, 2.182, 31.803]], "only_these_atoms_are_printed": "those within 4.5 Å of the defect", "the_emptied_site_x_y_z_A": [1.11, 13.96, -1.33], "atoms_x_y_z_A": "Pt 5.03 2.61 -7.32; Pt 2.41 2.60 -7.31; Pt 3.82 4.52 -5.90; Pt 3.67 0.73 -5.83; Pt 1.21 4.47 -5.81; Pt 1.06 0.85 -5.77; Pt 2.38 13.99 -4.27; Pt 4.98 14.03 -4.25; O 3.32 2.01 -3.93; Pt 1.33 2.64 -3.89; Pt 4.32 3.71 -3.49; Pt 3.78 12.25 -2.54; Pt 3.56 0.62 -2.51; Pt 1.15 12.44 -2.49; Pt 0.99 0.44 -2.43; Pt 3.41 5.91 -2.26; O 3.64 4.08 -1.24; O 3.67 14.07 -1.24; O 1.04 3.97 -1.20; Hf 5.09 10.02 -0.04; Hf 2.41 2.95 -0.03; Hf 2.50 12.76 -0.02; Hf 5.00 0.18 0.03; O 0.75 11.80 0.59; O 3.33 1.18 0.65; O 0.73 1.84 0.67; O 3.38 11.14 0.69; O 1.38 14.21 1.05; O 3.99 13.77 1.22; Hf 0.18 12.77 2.44; Hf 2.77 0.12 2.45"}, "notes_on_the_results": {"doubts": ["In the capacitor that it's compared with, the top electrode's plane 1, counted from the film, rearranged, with atoms 0.5 Å (rms) from its crystal's sites.", "Atoms near the defect ended up to 1.7 Å from their sites, so the energy includes their moving, and it may be spread over several sites.", "Atoms of the film over 6 Å from the defect moved by up to 0.4 Å, so the energy includes a change in the film itself."]}, "run_times": ["r²SCAN+rVV10 relaxation of the film's bulk crystal in VASP (12 atoms): 678 s on 32 vCPUs (AMD EPYC).", "r²SCAN+rVV10, PBEsol, LDA, RPBE, TASK band edges of the film's bulk crystal in VASP (12 atoms): 100 s on 32 vCPUs (AMD EPYC).", "HSE06 band edges of the film's bulk crystal in VASP (12 atoms): 1,671 s on 32 vCPUs (AMD EPYC).", "r²SCAN+rVV10 Berry phases and PBEsol optical permittivity of the film's bulk crystal in VASP (12 atoms): 1,045 s on 32 vCPUs (AMD EPYC).", "r²SCAN+rVV10 relaxation of an electrode's bulk crystal in VASP (4 atoms): 309 s on 16 vCPUs (AMD EPYC).", "search for an interface's structure with the learned potential PET-MAD, 2 runs (128 atoms): 655 to 1,172 s each on 32 vCPUs (AMD EPYC).", "first relaxation of a capacitor with the learned potential PET-MAD, 8 runs (164 to 200 atoms): 24 to 48 s each on 8 vCPUs (AMD EPYC).", "r²SCAN+rVV10 relaxation of a capacitor in VASP, with steps from PET-MAD, 12 runs (164 to 200 atoms): 1,978 to 5,716 s each on 32 vCPUs (AMD EPYC, Intel Xeon).", "search for a defect's site with the learned potential PET-MAD (200 atoms): 283 s on 32 vCPUs (Intel Xeon).", "r²SCAN+rVV10 single point of a capacitor in VASP, with Bader charges by critic2, 2 runs (200 atoms): 1,348 to 1,958 s each on 32 vCPUs (AMD EPYC, Intel Xeon).", "PBEsol, LDA, RPBE single points of a capacitor in VASP, 2 runs (200 atoms): 1,372 to 2,827 s each on 32 vCPUs (Intel Xeon).", "PBEsol single point of a capacitor in VASP, 2 runs (200 atoms): 1,873 to 4,658 s each on 32 vCPUs (AMD EPYC, Intel Xeon).", "r²SCAN+rVV10 single point of a capacitor with spin in VASP, 2 runs (200 atoms): 3,420 to 4,697 s each on 32 vCPUs (AMD EPYC, Intel Xeon).", "TASK single point of a capacitor in VASP (200 atoms): 1,377 s on 32 vCPUs (AMD EPYC).", "r²SCAN+rVV10 band edges and Berry phase of a crystal that repeats the film's middle in VASP (12 atoms): 80 s on 32 vCPUs (Intel Xeon)."]}